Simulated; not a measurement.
{"series": "Core-level shifts of the host's atoms around a guest on a site of Te next to P on a site of Te in zinc-blende CdTe", "what_changes": "the guest and the charge, and with them at times the shape or the kind of site", "about": "These values are gathered from the members' own records, and the series may have further members that aren't given here. A pair of members is compared in the methods that have both. The methods disagree on it if two put it in opposite orders, each by more than any stated margin, and it's otherwise too close to tell if one is within that margin. Signs are counted likewise. A percentage is null where the mean size is within the margin. Agreement between methods doesn't show that they're right.", "quantities": [{"quantity": "the Cd 3d shift of the defect's own Cd, or else of the one whose bonds it changes most, or if our count of bonds finds none, of the one within 5.5 Å that has the largest initial-state shift, against its own site in the perfect crystal (or, if it's on none, the mean of the sites), in eV", "methods_and_checks": ["Each is a ΔSCF shift in VASP, with a whole core hole, on r²SCAN's structure in a cell of 216 sites, and is positive for a higher binding energy. A small v is a vacancy. This method missed its lab check: r²SCAN's shifts of hosts' atoms were a mean 56% off those measured for the same bonds at surfaces, at interfaces and in films, mostly too large at charged defects and too small at neutral ones, and its shifts of guests were 89% off. That of Si–H in silicon had the wrong sign, and no metal's line was checked."], "members": [{"member": "As_Te–P_Te(+2)", "note": "The Cd is on or near a site of its own, 2.5 Å from the nearest part of the defect, and has 1 P at 2.50 Å and 2 Te at 2.78 to 2.79 Å.", "r²SCAN": 0.71, "HSE06": 0.75, "PBEsol": 0.68}, {"member": "Cl_Te–P_Te(0)", "note": "The Cd is on or near a site of its own, 2.5 Å from the nearest part of the defect, and has 1 P at 2.47 Å and 2 Te at 2.83 Å.", "r²SCAN": 0.05, "HSE06": 0.06, "PBEsol": 0.06}, {"member": "P_Te–P_Te(+2)", "note": "The Cd is on or near a site of its own, 2.5 Å from the nearest part of the defect, and has 1 P at 2.51 Å and 2 Te at 2.78 to 2.79 Å.", "r²SCAN": 0.73, "HSE06": 0.76, "PBEsol": 0.7}], "agreement": {"margin": 0.1, "all methods": {"on_each_member's_sign": {"agree": 2, "disagree": 0, "too_close_to_tell": 1}, "on_each_pair's_order": {"agree": 2, "disagree": 0, "too_close_to_tell": 1}}, "HSE06 against r²SCAN": {"on_each_member's_sign": {"agree": 2, "disagree": 0, "too_close_to_tell": 1}, "on_each_pair's_order": {"agree": 2, "disagree": 0, "too_close_to_tell": 1}, "mean_difference": 0.0267, "mean_absolute_difference_as_percent_of_the_mean_size": 5.4, "mean_absolute_difference_in_changes_between_members_as_percent_of_their_mean_size": 4.4}, "PBEsol against r²SCAN": {"on_each_member's_sign": {"agree": 2, "disagree": 0, "too_close_to_tell": 1}, "on_each_pair's_order": {"agree": 2, "disagree": 0, "too_close_to_tell": 1}, "mean_difference": -0.0167, "mean_absolute_difference_as_percent_of_the_mean_size": 4.7, "mean_absolute_difference_in_changes_between_members_as_percent_of_their_mean_size": 5.9}}}]}